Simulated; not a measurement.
{"formula": "RhP3O9", "space_group": "P-1", "property": "Bader charges", "method": {"name": "r²SCAN, with Bader's analysis of the density", "program": "our DFT code", "known_error": "In our tests on over 100 crystals, our DFT code's and VASP's mean charges of an element differed by 0.01 e in the median, and by about 0.3 e at most, in perchlorates, where our DFT code's match a calculation with all the electrons."}, "notes": ["Sites are numbered by element in the order of the structure's list, and are given only where an element's atoms differ by 0.05 e or more.", "A Bader charge is not an oxidation state: in a salt it's usually smaller, and in an alloy it also counts how the atoms share the space.", "Our own script averages the atoms' charges, and gives any maximum of the density on a bond between two like atoms of a non-metal or metalloid to those atoms.", "The remaining notes are on the crystal's structure and ground state.", "In our tests on compounds of Rh, Ir, Pd, Pt or Au with oxygen or a halogen, the gap in r²SCAN was typically 30 to 50% narrower than HSE06's, which may itself be too wide."], "structure": {"cell": {"a": 4.998, "b": 7.057, "c": 10.336, "alpha": 98.31, "beta": 92.12, "gamma": 92.09}, "sites": [["Rh", "1a", 0, 0, 0], ["Rh", "1g", 0, 0.5, 0.5], ["P", "2i", 0.2358, 0.3063, 0.2311], ["P", "2i", 0.4762, 0.047, 0.8203], ["P", "2i", 0.4998, 0.3377, 0.6419], ["O", "2i", 0.0843, 0.2941, 0.352], ["O", "2i", 0.0901, 0.2646, 0.1006], ["O", "2i", 0.186, 0.0776, 0.8435], ["O", "2i", 0.2034, 0.3573, 0.6262], ["O", "2i", 0.3296, 0.8811, 0.068], ["O", "2i", 0.337, 0.6582, 0.4763], ["O", "2i", 0.3807, 0.5115, 0.2372], ["O", "2i", 0.452, 0.8583, 0.3055], ["O", "2i", 0.4858, 0.1716, 0.2333]], "relaxed_in": "r²SCAN", "starting_structure": "a guess, made by putting other elements into another crystal's structure, and relaxing or resizing it with learned potentials"}, "values": {"mean_charges_e": {"Rh": 1.58, "P": 3.88, "O": -1.47}, "charges_of_unlike_sites_e": {"O1": -1.41, "O2": -1.4, "O3": -1.4, "O4": -1.41, "O5": -1.41, "O6": -1.41, "O7": -1.59, "O8": -1.59, "O9": -1.59}, "mean_basin_volumes_Å3": {"Rh": 11.7, "P": 2.9, "O": 15.7}}, "ground_state": {"method": "r²SCAN", "program": "our DFT code", "energy_above_hull_meV_per_atom": 0, "magnetic_order": "none"}, "notes_on_the_results": {"notes": ["The basins leave out 11% of the cell, where the density is under 0.001 electrons per bohr³."]}, "run_times": {"this_property": ["Our DFT code, r²SCAN single point with Bader charges (26 atoms, 120 k-points): 29 s on 16 vCPUs (AMD EPYC)."]}}